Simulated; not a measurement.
{"material": "Pnma SrZrO₃(001) on Pmc2₁ ScAlN₂(010) [wurtzite (10-10)]", "family": "junctions of semiconductors and insulators", "design": {"substrate": "ScAlN2", "film": "SrZrO3", "fit": 1}, "method": "One abrupt interface between two stoichiometric slabs in vacuum, at 0 K, with the film strained to the substrate. Indices are on the axes of each space group's standard setting. Each crystal was relaxed beforehand in r²SCAN+rVV10 in VASP. The learned potential PET-MAD ranked its faces and endings, and with D3 chose the arrangement, and but for magnetic metals and some other magnets set the film's thinning and inner displacements and each slab's far face, which DFT holds as they are. r²SCAN+rVV10 in our DFT code (PAW, 480 eV, dipole correction) relaxed up to 6 Å on each side of the interface, and the same atoms of each slab alone, for up to three pairs of endings. The values are those of the pair with the highest work of separation less the cost of its two cuts, which is the potential's less what the bare slabs gain in DFT. That pair's bare film is then compared, by its shape, with a table, made once beforehand, of the substrates that this library's calculations relaxed for the same cut of its face. Here the most like of them lies clearly above the lowest in a cell that tiles this one, of those with no more paired anions. So the film is also started from that lowest slab, strained to fit, and relaxed and run in the same way as the search's. It ends 0.13 J/m² lower, so the work of separation, the film's bare levels and the dipole are that film's. The field that carries the film's band edges to the interface in the joined cell is still fitted with the search's own film. Band edges are those of the unstrained bulk crystals in HSE06, plus any spin–orbit shift, lined up by the atoms' potentials in each slab's middle, and followed to the interface along any field there. The spin–orbit shifts of SrZrO₃ are from r²SCAN in VASP.", "check_against_measurements": {"summary": "The valence offsets were compared with published measurements on 103 pairs, whatever face was measured, and the conduction offsets on 40, many of them derived from measured gaps. They were 0.91 and 0.93 eV off (root mean square). Half of the valence offsets were within 0.38 eV, but 19 missed by over 1 eV, and the worst by 3.9 eV. Sorted afterwards, those with a face that is said to be made neutral by a partly filled plane, or with a warning of a field, did no better than predicting no change, and those with a gap of over 6 eV were about 1.2 eV off. The work and the dipole are unchecked. About a fifth of the library was added after this comparison: most of its magnets, ordered alloys and semimetals, every crystal of over 24 atoms, and those with Pr, Nd or a noble gas.", "properties": {"valence offset": {"bar": "missed, with a mean error in a change of 0.92 eV, against a bar of 0.35 and 1.76 for predicting no change", "least_change_taken_as_resolved": "0.95 eV"}, "conduction offset": {"bar": "missed, with a mean error in a change of 0.70 eV, against a bar of 0.35 and 1.42 for predicting no change", "least_change_taken_as_resolved": "0.95 eV"}}}, "warnings": ["Under this face, ScAlN₂'s ordered cell has planes with unlike shares of Sc and Al, where a random alloy's are alike. So its bare levels and the values belong to this ordering and ending, and needn't be the alloy's.", "ScAlN₂ is a small ordered cell, which stands for a crystal whose mixed atoms are usually disordered. Its gap and band edges may differ from a random one's by a few tenths of an eV.", "Nothing tests how far the two crystals would react in time, or whether this interface could be grown. Other faces, endings or oxygen contents can give very different values."], "caution": "Some of these results are doubtful; see the notes after them.", "substrate": {"formula": "ScAlN2", "space_group": "Pmc2_1", "lattice_lengths_A": [3.322, 5.916, 4.934], "face": "(010)", "cells_in_the_ending": 1, "outer_planes_before_relaxing": "ScN, AlN at 1.0 Å, AlN at 2.8 Å", "on_the_relaxed_bare_face": "each element's outermost atom lies at a depth of 0.0 Å for Sc, 0.0 Å for N and 0.9 Å for Al", "hse06_gap_eV": 4.21, "r2scan_rvv10_gap_without_spin_orbit_coupling_eV": 3.37, "spin_orbit_coupling_included": false, "bare_ionisation_energy_eV": 4.51, "bare_electron_affinity_eV": 0.3}, "film": {"formula": "SrZrO3", "space_group": "Pnma", "lattice_lengths_A": [5.826, 8.203, 5.782], "face": "(001)", "cells_in_the_ending": 1, "outer_planes_before_relaxing": "O, O at 0.4 Å, O at 1.2 Å, Sr₂Zr₂ at 1.7 Å (the cut goes through a plane of O₂, and leaves it partly filled, with O)", "on_the_relaxed_bare_face": "each element's outermost atom lies at a depth of 0.0 Å for O, 0.7 Å for Sr and 0.9 Å for Zr", "note": "The lattice lengths are the unstrained crystal's, and the bare levels the strained film's.", "hse06_gap_eV": 5.3, "r2scan_rvv10_gap_without_spin_orbit_coupling_eV": 4.28, "spin_orbit_coupling_included": true, "bare_ionisation_energy_eV": 6.95, "bare_electron_affinity_eV": 1.64}, "fit": "1 cell of SrZrO₃(001) on 3 of ScAlN₂(010), with [100] along [10-1], in 49.2 Å² and 166 atoms; the film is strained by +3.9% and −1.0% in the plane and −1.1% along its normal", "values": {"valence_offset_eV": -1.87, "conduction_offset_eV": -0.78, "work_of_separation_J_per_m2": 1.95, "shortest_distance_across_A": 1.98, "interface_dipole_eV": 0.56, "alignment": "staggered (type II), with the lower conduction edge in SrZrO₃ and the higher valence edge in ScAlN₂"}, "standard_errors": {}, "definitions": {"valence_offset_eV": "The film's valence edge less the substrate's.", "conduction_offset_eV": "The film's conduction edge less the substrate's.", "work_of_separation_J_per_m2": "The energy to part the interface into two relaxed slabs, with the film still strained.", "shortest_distance_across_A": "The shortest distance between an atom of the substrate and one of the film.", "interface_dipole_eV": "How far joining raises the film's levels against the substrate's, from where a common vacuum level puts them."}, "search": ["the learned potential PET-MAD, with D3's dispersion, relaxed 32 placings of 2 pairs of endings, and has a work of separation of 2.16 J/m² for this one, against its own bare slabs", "ScAlN₂ ends, before relaxing and in one cell of its face, in ScN, AlN at 1.0 Å, AlN at 2.8 Å", "SrZrO₃ ends, before relaxing and in one cell of its face, in O, O at 0.4 Å, O at 1.2 Å, Sr₂Zr₂ at 1.7 Å (the cut goes through a plane of O₂, and leaves it partly filled, with O)", "ScAlN₂'s indices are on its ordered cell's axes, and its (010) is the (10-10) face of its parent wurtzite"], "other_endings": ["with SrZrO₃ ending in O₂, O at 0.8 Å, Sr₂Zr₂ at 1.2 Å, O at 1.6 Å, the search's own cells rank 0.13 J/m² behind in the same DFT, and that pair was taken no further"], "bonding": "shortest distance across 1.98 Å (O–Sc, the film's atom first); contacts within 1.17 times their covalent radii and 0.7 Å of both atoms' shortest: O–Sc 8.1 per nm² at 1.98–2.39 Å, Zr–N 4.1 per nm² at 2.35–2.56 Å, Sr–N 2.0 per nm² at 2.65 Å, Zr–Sc 2.0 per nm² at 2.93 Å", "structure": {"cell_A": [[3.322, 4.934, 0.0], [-6.643, 4.934, 0.0], [0.0, 0.0, 56.0]], "symbols": "Sc N Al N N Al N Sc Sc N Al N N Al N Sc Sc N Al N N Al N Sc Sc N Al N N Al N Sc Sc N Al N N Al N Sc Sc N Al N N Al N Sc Sc N Al N N Al N Sc Sc N Al N N Al N Sc Sc N Al N N Al N Sc Sc N Al N N Al N Sc Sc N Al N N Al N Sc Sc N Al N N Al N Sc O O O Sr Zr Zr Sr O O O O O O Sr Zr Zr Sr O O O O O O Sr Zr Zr Sr O O O O O O Sr Zr Zr Sr O O O O O O Sr Zr Zr Sr O O O O O O Sr Zr Zr Sr O O O O O O Sr Zr Zr Sr O O O", "substrate_atoms": 96, "positions_from_the_learned_potential_A": [[-3.33, 4.9, 6.9], [-3.33, 7.8, 6.92], [-1.67, 7.37, 7.76], [-1.67, 5.45, 7.91], [-1.67, 7.9, 9.57], [-4.99, 4.84, 9.69], [-3.33, 5.24, 10.6], [-3.33, 7.41, 10.65], [-3.32, 4.94, 12.72], [-3.32, 7.71, 12.76], [-1.66, 7.31, 13.69], [-1.66, 5.43, 13.81], [-1.66, 7.9, 15.46], [-4.98, 4.84, 15.58], [-3.32, 5.24, 16.51], [-3.32, 7.4, 16.56], [-3.32, 4.94, 18.63], [-3.32, 7.71, 18.68], [-1.66, 7.31, 19.61], [-1.66, 5.43, 19.73], [-1.66, 7.9, 21.38], [-4.98, 4.84, 21.5], [-3.32, 5.24, 22.42], [-3.32, 7.4, 22.47], [-3.3, 4.96, 24.55], [-3.34, 7.7, 24.6], [-1.63, 7.33, 25.46], [-1.61, 5.46, 25.6], [-1.65, 7.85, 27.23], [-5.0, 4.77, 27.39], [-3.28, 5.1, 28.23], [-3.4, 7.2, 28.11], [-3.33, 9.84, 6.9], [-0.01, 2.86, 6.92], [-4.99, 7.37, 7.76], [-4.99, 5.45, 7.91], [1.66, 2.97, 9.57], [1.66, 4.84, 9.69], [-0.0, 0.31, 10.6], [-0.0, 2.47, 10.65], [-0.0, 0.0, 12.72], [-0.0, 2.77, 12.76], [-4.98, 7.31, 13.69], [-4.98, 5.43, 13.81], [1.66, 2.96, 15.46], [1.66, 4.84, 15.58], [-0.0, 0.31, 16.51], [-0.0, 2.47, 16.56], [-0.0, 0.0, 18.63], [-0.0, 2.77, 18.68], [-4.98, 7.31, 19.61], [-4.98, 5.43, 19.73], [1.66, 2.96, 21.38], [1.66, 4.84, 21.5], [-0.0, 0.31, 22.42], [-0.0, 2.47, 22.47], [3.31, 4.94, 24.56], [0.0, 2.76, 24.55], [-5.02, 7.32, 25.49], [-5.0, 5.44, 25.64], [1.53, 2.97, 27.27], [1.59, 4.81, 27.55], [-6.55, 5.07, 28.53], [-0.17, 2.28, 28.24], [-0.01, 4.9, 6.9], [-3.33, 2.86, 6.92], [-1.67, 2.43, 7.76], [1.65, 5.45, 7.91], [-1.67, 2.97, 9.57], [-1.67, 4.84, 9.69], [-0.0, 5.24, 10.6], [-3.33, 2.47, 10.65], [-0.0, 4.94, 12.72], [-3.32, 2.77, 12.76], [-1.66, 2.38, 13.69], [1.66, 5.43, 13.81], [-1.66, 2.96, 15.46], [-1.66, 4.84, 15.58], [-0.0, 5.24, 16.51], [-3.32, 2.47, 16.56], [-0.0, 4.94, 18.63], [-3.32, 2.77, 18.68], [-1.66, 2.38, 19.61], [1.66, 5.43, 19.73], [-1.66, 2.96, 21.38], [-1.66, 4.84, 21.5], [-0.0, 5.24, 22.42], [-3.32, 2.47, 22.47], [0.03, 4.93, 24.55], [-3.3, 2.8, 24.56], [-1.66, 2.38, 25.46], [1.67, 5.44, 25.73], [-1.59, 3.08, 27.14], [-1.51, 4.95, 27.42], [0.07, 5.48, 28.55], [-3.24, 2.82, 28.32], [-0.55, 4.79, 49.1], [-5.19, 5.59, 48.95], [-1.05, 7.77, 48.36], [0.58, 2.77, 48.06], [0.28, 6.2, 48.07], [-2.65, 9.07, 47.97], [-2.84, 5.06, 48.12], [2.08, 5.06, 47.8], [-3.58, 7.27, 46.92], [-0.65, 5.5, 46.51], [-5.31, 4.8, 46.24], [-2.1, 2.88, 46.68], [0.48, 2.67, 45.56], [-1.18, 7.56, 45.21], [-1.15, 3.96, 45.17], [-4.43, 6.48, 45.19], [2.29, 5.35, 45.15], [-2.8, 5.22, 44.77], [-3.76, 8.04, 43.97], [0.07, 5.19, 43.95], [-5.42, 5.57, 43.51], [-1.59, 2.72, 43.54], [-1.07, 7.77, 42.72], [0.64, 2.91, 42.36], [0.52, 6.44, 42.31], [-2.8, 8.9, 42.31], [-2.92, 5.03, 42.26], [2.11, 5.1, 41.91], [-3.5, 7.3, 41.11], [-0.68, 5.22, 41.09], [-5.16, 4.83, 40.66], [-2.34, 2.75, 40.68], [0.46, 2.64, 39.86], [-1.26, 7.5, 39.5], [-1.14, 3.97, 39.45], [-4.46, 6.44, 39.45], [2.3, 5.37, 39.4], [-2.73, 5.3, 39.05], [-3.76, 8.04, 38.25], [0.07, 5.19, 38.23], [-5.42, 5.57, 37.79], [-1.59, 2.72, 37.82], [-1.07, 7.77, 37.0], [0.64, 2.91, 36.64], [0.52, 6.44, 36.59], [-2.8, 8.9, 36.59], [-2.92, 5.03, 36.54], [2.11, 5.1, 36.19], [-3.5, 7.3, 35.39], [-0.68, 5.22, 35.37], [-5.27, 4.92, 34.92], [-2.25, 2.81, 35.11], [0.57, 2.8, 33.86], [-1.07, 7.78, 33.63], [-1.2, 3.98, 33.76], [-4.33, 6.48, 33.7], [2.43, 5.25, 33.66], [-2.93, 5.03, 33.46], [-3.33, 7.88, 32.59], [-0.54, 5.12, 32.1], [-5.26, 5.52, 31.95], [-1.99, 2.46, 32.48], [-0.91, 7.9, 30.5], [0.65, 2.9, 31.23], [0.64, 6.37, 30.85], [-2.84, 9.06, 30.62], [-2.8, 5.21, 30.83], [2.03, 4.94, 31.19], [-3.82, 7.4, 30.04], [-1.42, 2.69, 29.83]], "relaxed_positions_A": [[-3.33, 4.9, 6.9], [-3.33, 7.8, 6.92], [-1.67, 7.37, 7.76], [-1.67, 5.45, 7.91], [-1.67, 7.9, 9.57], [-4.99, 4.84, 9.69], [-3.33, 5.24, 10.6], [-3.33, 7.41, 10.65], [-3.32, 4.94, 12.72], [-3.32, 7.71, 12.76], [-1.66, 7.31, 13.69], [-1.66, 5.43, 13.81], [-1.66, 7.9, 15.46], [-4.98, 4.84, 15.58], [-3.32, 5.24, 16.51], [-3.32, 7.4, 16.56], [-3.32, 4.94, 18.63], [-3.32, 7.71, 18.68], [-1.66, 7.31, 19.61], [-1.66, 5.43, 19.73], [-1.66, 7.9, 21.38], [-4.98, 4.84, 21.5], [-3.32, 5.24, 22.42], [-3.32, 7.4, 22.47], [-3.3, 4.96, 24.56], [-3.33, 7.7, 24.6], [-1.62, 7.31, 25.47], [-1.61, 5.45, 25.61], [-1.65, 7.85, 27.24], [-4.99, 4.77, 27.41], [-3.28, 5.1, 28.24], [-3.4, 7.21, 28.13], [-3.33, 9.84, 6.9], [-0.01, 2.86, 6.92], [-4.99, 7.37, 7.76], [-4.99, 5.45, 7.91], [1.66, 2.97, 9.57], [1.66, 4.84, 9.69], [-0.0, 0.31, 10.6], [-0.0, 2.47, 10.65], [0.0, 0.0, 12.72], [0.0, 2.77, 12.76], [-4.98, 7.31, 13.69], [-4.98, 5.43, 13.81], [1.66, 2.96, 15.46], [1.66, 4.84, 15.58], [0.0, 0.31, 16.51], [0.0, 2.47, 16.56], [0.0, 0.0, 18.63], [0.0, 2.77, 18.68], [-4.98, 7.31, 19.61], [-4.98, 5.43, 19.73], [1.66, 2.96, 21.38], [1.66, 4.84, 21.5], [0.0, 0.31, 22.42], [0.0, 2.47, 22.47], [3.31, 4.93, 24.56], [0.0, 2.77, 24.55], [-5.02, 7.32, 25.5], [-4.99, 5.43, 25.65], [1.53, 2.96, 27.27], [1.6, 4.81, 27.56], [-6.55, 5.07, 28.53], [-0.16, 2.3, 28.28], [-0.01, 4.9, 6.9], [-3.33, 2.86, 6.92], [-1.67, 2.43, 7.76], [1.65, 5.45, 7.91], [-1.67, 2.97, 9.57], [-1.67, 4.84, 9.69], [-0.0, 5.24, 10.6], [-3.33, 2.47, 10.65], [0.0, 4.94, 12.72], [-3.32, 2.77, 12.76], [-1.66, 2.38, 13.69], [1.66, 5.43, 13.81], [-1.66, 2.96, 15.46], [-1.66, 4.84, 15.58], [0.0, 5.24, 16.51], [-3.32, 2.47, 16.56], [0.0, 4.94, 18.63], [-3.32, 2.77, 18.68], [-1.66, 2.38, 19.61], [1.66, 5.43, 19.73], [-1.66, 2.96, 21.38], [-1.66, 4.84, 21.5], [0.0, 5.24, 22.42], [-3.32, 2.47, 22.47], [0.04, 4.93, 24.55], [-3.3, 2.8, 24.56], [-1.65, 2.38, 25.46], [1.68, 5.43, 25.73], [-1.59, 3.05, 27.15], [-1.52, 4.94, 27.44], [0.07, 5.46, 28.55], [-3.25, 2.79, 28.34], [-0.56, 4.79, 49.13], [-5.19, 5.59, 48.98], [-1.06, 7.77, 48.39], [0.58, 2.77, 48.09], [0.28, 6.2, 48.1], [-2.66, 9.07, 47.99], [-2.85, 5.06, 48.15], [2.07, 5.06, 47.83], [-3.59, 7.27, 46.95], [-0.65, 5.5, 46.54], [-5.32, 4.8, 46.26], [-2.1, 2.88, 46.71], [0.48, 2.67, 45.58], [-1.18, 7.56, 45.24], [-1.16, 3.96, 45.2], [-4.44, 6.48, 45.21], [2.28, 5.35, 45.18], [-2.81, 5.22, 44.8], [-3.76, 8.04, 44.0], [0.06, 5.19, 43.98], [-5.43, 5.57, 43.54], [-1.6, 2.72, 43.56], [-1.08, 7.77, 42.74], [0.63, 2.91, 42.39], [0.52, 6.44, 42.34], [-2.81, 8.9, 42.34], [-2.92, 5.03, 42.29], [2.11, 5.1, 41.93], [-3.51, 7.3, 41.14], [-0.69, 5.22, 41.11], [-5.17, 4.83, 40.68], [-2.35, 2.75, 40.7], [0.45, 2.64, 39.88], [-1.26, 7.5, 39.53], [-1.15, 3.97, 39.48], [-4.47, 6.44, 39.48], [2.3, 5.37, 39.43], [-2.74, 5.3, 39.07], [-3.76, 8.04, 38.28], [0.06, 5.19, 38.26], [-5.43, 5.57, 37.82], [-1.6, 2.72, 37.84], [-1.08, 7.77, 37.02], [0.63, 2.91, 36.67], [0.52, 6.44, 36.62], [-2.81, 8.9, 36.62], [-2.92, 5.03, 36.57], [2.11, 5.1, 36.21], [-3.51, 7.3, 35.42], [-0.69, 5.22, 35.39], [-5.27, 4.93, 34.95], [-2.25, 2.81, 35.14], [0.58, 2.82, 33.88], [-1.08, 7.78, 33.66], [-1.2, 3.98, 33.79], [-4.34, 6.48, 33.73], [2.43, 5.25, 33.69], [-2.93, 5.03, 33.49], [-3.34, 7.87, 32.6], [-0.55, 5.13, 32.12], [-5.28, 5.51, 31.98], [-1.99, 2.46, 32.5], [-0.94, 7.89, 30.5], [0.63, 2.91, 31.27], [0.64, 6.38, 30.88], [-2.86, 9.05, 30.64], [-2.81, 5.21, 30.85], [2.02, 4.95, 31.21], [-3.86, 7.41, 30.04], [-1.43, 2.7, 29.84]], "largest_force_eV_per_A": 0.012}, "notes_on_the_results": {"warnings": ["SrZrO₃'s bare levels, and so the dipole, are those of its partly filled plane, and may be far from a real surface's. So may the line-up, where the crystals hardly bond.", "Alone, the slab of SrZrO₃ has rearranged, moving an atom of O by 2.8 Å. Its bare levels are that slab's, and the work is measured against it.", "The joined cell is the search's own, and wasn't started again from the lower bare film, so it may not be the lowest. A lower one would have a higher work, and could have another line-up and dipole.", "The comparison with measurements had each search's own bare slabs and joined cell, so it doesn't test a work that is found this way."]}, "run_times": ["structure search with the learned potential PET-MAD and D3 (166 atoms): 353 s on 16 vCPUs (AMD EPYC).", "r²SCAN+rVV10 potentials and edges of a bulk crystal in our DFT code, 2 runs (8 to 20 atoms): 4 to 7 s each on 16 vCPUs (AMD EPYC).", "HSE06 band edges of a bulk crystal in our DFT code (8 atoms): 5 s on 16 vCPUs (AMD EPYC).", "HSE06 band edges of a bulk crystal in our DFT code (20 atoms): 8 s on 60 vCPUs (AMD EPYC).", "r²SCAN+rVV10 relaxation of a slab in our DFT code, 5 runs (70 to 166 atoms): 41 to 408 s each on 16 vCPUs (AMD EPYC, Intel Xeon).", "r²SCAN+rVV10 single point of a slab in our DFT code, 5 runs (70 to 166 atoms): 36 to 384 s each on 16 vCPUs (AMD EPYC, Intel Xeon).", "r²SCAN+rVV10 relaxation of the film that starts from the table's slab in our DFT code (70 atoms): 117 s on 16 vCPUs (Intel Xeon).", "r²SCAN+rVV10 single point of the film that starts from the table's slab in our DFT code (70 atoms): 78 s on 16 vCPUs (Intel Xeon).", "HSE06 band edges of ScAlN₂, at listed points and over the zone, in our DFT code (8 atoms): 7 s on 16 vCPUs (Intel Xeon).", "HSE06 band edges of SrZrO₃, at listed points and over the zone, in our DFT code (20 atoms): 13 s on 16 vCPUs (Intel Xeon)."]}